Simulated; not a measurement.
{"material": "Im-3m Li(110) on P31c Si₃N₄(10-10)", "family": "metals on semiconductors and insulators", "design": {"substrate": "Si3N4 P31c", "film": "Li", "fit": 1}, "method": "One abrupt interface between two stoichiometric slabs in vacuum, at 0 K, with the film strained to the substrate. Indices are on the axes of each space group's standard setting. Each crystal was relaxed beforehand in r²SCAN+rVV10 in VASP. The learned potential PET-MAD ranked its faces and endings, and with D3 chose the arrangement, and but for magnetic metals and some other magnets set the film's thinning and inner displacements and each slab's far face, which DFT holds as they are. r²SCAN+rVV10 in our DFT code (PAW, 480 eV, dipole correction) relaxed up to 6 Å on each side of the interface, and the same atoms of each slab alone, for up to three pairs of endings. The values are those of the pair with the highest work of separation less the cost of its two cuts, which is the potential's less what the bare slabs gain in DFT. Band edges are those of the unstrained bulk crystals in HSE06, plus any spin–orbit shift from r²SCAN in VASP, lined up by the atoms' potentials in each slab's middle, and followed to the interface along any field there.", "check_against_measurements": {"summary": "The barriers were compared with published measurements on 249 pairs, whatever face was measured and with a pair's two barriers related by its measured gap, and were 0.45 eV off for electrons and 0.53 for holes (root mean square), with the largest misses on wide gaps. Their differences between two substrates under one metal beat predicting none, though for electrons only narrowly without the gaps of over 5 eV, but those between two metals on one substrate didn't: they were 0.44 eV off against 0.38, though 70% of those measured at 0.2 eV or more had the right sign. The works were compared with those of 62 pairs, mostly from liquid drops on ceramics or glass and then raised by 28% (the median by which the solid metals' calculated surface energies exceed their liquids' measured surface tensions), and were 0.76 J/m² too high on average, most of all on nitrides, SiC and diamond, and their differences were worse than predicting none (1.04 against 0.54 J/m²). The dipole is unchecked. Where two metals' barriers were calculated to differ by 0.65 eV or more, the measured difference was typically a third of that, so a ranking of metals is the calculation's, and may not hold in real contacts. The 25 electron barriers that were calculated at 0.6 eV or less, with 1.5 eV or more for holes, were 0.5 eV too low on average. About a fifth of the library was added after this comparison: most of its magnets, ordered alloys and semimetals, every crystal of over 24 atoms, and those with Pr, Nd or a noble gas. Eleven electron barriers with those metals, seven of them Cr's, were then 0.77 eV off, or 0.43 without Cr on BN, which was 2.2 eV too low. Three more were stopped unfinished.", "properties": {"electron barrier": {"bar": "missed, with an error in a change of substrate of 0.63 eV, against a bar of 0.40 and 1.31 for predicting no change", "least_change_taken_as_resolved": "0.65 eV"}, "hole barrier": {"bar": "missed, with an error in a change of substrate of 0.80 eV, against a bar of 0.40 and 1.71 for predicting no change", "least_change_taken_as_resolved": "0.8 eV"}}, "failed": {"a barrier's change between two metals on one substrate": "an error of 0.44 eV, against a bar of 0.40 and 0.38 for predicting no change", "work of separation": "an error in a change of 1.04 J/m², against a bar of 0.45 and 0.54 for predicting no change"}}, "known_limit": "Against measurements of liquid metals on crystals with a gap, this method's works of separation did worse than predicting no change. They are those of ideal, clean faces, and can be many times the measured ones, above all on diamond, SiC and nitrides.", "warnings": ["Only those faces of Si₃N₄ that have small cells were tried, so it may have one of lower energy.", "Nothing tests how far the two crystals would react in time, or whether this interface could be grown. Other faces, endings or oxygen contents can give very different values."], "caution": "Some of these results are doubtful; see the notes after them.", "substrate": {"formula": "Si3N4", "space_group": "P31c", "lattice_lengths_A": [7.744, 7.744, 5.614], "face": "(10-10)", "cells_in_the_ending": 1, "outer_planes_before_relaxing": "Si, SiN at 0.7 Å, N₄ at 1.2 Å, Si at 1.7 Å (the cut goes through a plane of Si₂, and leaves it partly filled, with Si)", "on_the_relaxed_bare_face": "each element's outermost atom lies at a depth of 0.0 Å for Si and 0.1 Å for N", "hse06_gap_eV": 6.14, "r2scan_rvv10_gap_without_spin_orbit_coupling_eV": 5.31, "spin_orbit_coupling_included": false, "bare_ionisation_energy_eV": 6.66, "bare_electron_affinity_eV": 0.52}, "film": {"formula": "Li", "space_group": "Im-3m", "lattice_lengths_A": [3.474, 3.474, 3.474], "face": "(110)", "cells_in_the_ending": 1, "outer_planes_before_relaxing": "Li, Li at 2.5 Å", "note": "The lattice lengths are the unstrained crystal's, and the bare levels the strained film's.", "bare_work_function_eV": 3.38}, "fit": "16 cells of Li(110) on 3 of Si₃N₄(10-10), with [1-10] along [1-213], in 130.4 Å² and 332 atoms; the film is strained by −1.0% and −3.5% in the plane and +1.4% along its normal", "values": {"electron_barrier_eV": 2.87, "hole_barrier_eV": 3.27, "work_of_separation_J_per_m2": 2.99, "shortest_distance_across_A": 1.94, "interface_dipole_eV": -0.0}, "standard_errors": {}, "definitions": {"electron_barrier_eV": "The substrate's conduction edge less the Fermi level.", "hole_barrier_eV": "The Fermi level less the substrate's valence edge.", "work_of_separation_J_per_m2": "The energy to part the interface into two relaxed slabs, with the film still strained.", "shortest_distance_across_A": "The shortest distance between an atom of the substrate and one of the film.", "interface_dipole_eV": "How far joining raises the film's levels against the substrate's, from where a common vacuum level puts them."}, "search": ["the learned potential PET-MAD, with D3's dispersion, relaxed 32 placings of 2 pairs of endings, and has a work of separation of 3.09 J/m² for this one", "Si₃N₄ ends, before relaxing and in one cell of its face, in Si, SiN at 0.7 Å, N₄ at 1.2 Å, Si at 1.7 Å (the cut goes through a plane of Si₂, and leaves it partly filled, with Si)"], "other_endings": [], "bonding": "shortest distance across 1.94 Å (Li–N, the film's atom first); contacts within 1.17 times their covalent radii and 0.7 Å of both atoms' shortest: Li–N 21.5 per nm² at 1.94–2.26 Å, Li–Si 20.7 per nm² at 2.45–2.79 Å", "structure": {"cell_A": [[5.614, 7.744, 0.0], [-11.227, 7.744, 0.0], [0.0, 0.0, 43.2]], "symbols": "Si Si N N N N N Si Si Si Si N N N N N N Si Si Si Si N N N N N Si Si Si Si N N N N N Si Si Si Si N N N N N N Si Si Si Si N N N N N Si Si Si Si N N N N N Si Si Si Si N N N N N N Si Si Si Si N N N N N Si Si Si Si N N N N N Si Si Si Si N N N N N N Si Si Si Si N N N N N Si Si Si Si N N N N N Si Si Si Si N N N N N N Si Si Si Si N N N N N Si Si Si Si N N N N N Si Si Si Si N N N N N N Si Si Si Si N N N N N Si Si Si Si N N N N N Si Si Si Si N N N N N N Si Si Si Si N N N N N Si Si Si Si N N N N N Si Si Si Si N N N N N N Si Si Si Si N N N N N Si Si Si Si N N N N N Si Si Si Si N N N N N N Si Si Si Si N N N N N Si Si Li Li Li Li Li Li Li Li Li Li Li Li Li Li Li Li Li Li Li Li Li Li Li Li Li Li Li Li Li Li Li Li Li Li Li Li Li Li Li Li Li Li Li Li Li Li Li Li Li Li Li Li Li Li Li Li Li Li Li Li Li Li Li Li Li Li Li Li Li Li Li Li Li Li Li Li Li Li Li Li", "substrate_atoms": 252, "positions_from_the_learned_potential_A": [[-0.04, 8.5, 6.66], [-2.97, 10.08, 7.29], [-4.02, 8.8, 6.81], [-1.34, 9.38, 7.14], [-3.43, 11.58, 6.94], [-5.53, 14.63, 7.16], [-8.28, 6.31, 7.51], [-9.55, 7.31, 7.77], [-6.77, 6.42, 8.28], [-1.21, 9.33, 8.96], [-2.96, 12.46, 8.26], [-6.88, 4.86, 8.95], [-2.72, 10.05, 9.11], [-9.64, 7.73, 9.44], [-6.77, 7.7, 9.45], [-5.45, 10.17, 9.44], [-4.15, 12.72, 9.57], [-5.64, 4.11, 9.88], [-4.01, 9.36, 9.97], [-4.0, 14.16, 10.52], [-6.79, 7.4, 11.12], [-5.39, 14.25, 11.54], [-8.21, 6.5, 11.52], [-0.32, 11.62, 11.61], [-4.08, 9.43, 11.69], [-1.28, 8.9, 11.99], [-0.0, 10.05, 12.26], [-5.61, 5.22, 12.65], [-2.81, 9.09, 12.81], [-8.42, 6.17, 13.2], [-4.08, 12.77, 13.47], [-6.89, 5.56, 13.77], [-8.74, 7.74, 13.85], [-5.4, 10.41, 13.95], [-2.59, 10.37, 13.97], [-3.97, 11.3, 14.39], [-1.17, 10.3, 14.96], [-6.78, 5.5, 15.51], [-2.81, 7.97, 15.54], [-1.28, 8.77, 15.78], [-8.2, 6.32, 16.06], [-3.97, 11.62, 16.08], [-1.16, 11.62, 16.08], [-5.4, 14.07, 16.11], [-4.08, 8.77, 16.39], [-0.0, 7.97, 16.63], [-3.97, 13.24, 16.66], [-3.97, 10.3, 17.21], [-1.17, 11.3, 17.78], [-5.4, 10.37, 18.2], [-2.59, 10.41, 18.22], [-0.32, 7.74, 18.32], [-4.08, 13.3, 18.4], [-6.89, 5.03, 18.7], [-5.61, 6.17, 18.97], [-0.0, 9.09, 19.36], [-2.81, 12.97, 19.52], [-2.81, 10.05, 19.91], [-4.08, 8.9, 20.18], [-1.27, 9.45, 20.47], [-3.13, 11.62, 20.57], [-5.38, 14.26, 20.66], [-8.19, 6.48, 20.7], [-9.58, 7.43, 21.07], [-6.76, 6.44, 21.68], [-1.15, 9.4, 22.19], [-2.81, 11.84, 22.25], [-6.9, 4.94, 22.61], [-2.57, 10.21, 22.79], [-3.96, 7.75, 22.76], [-1.14, 7.76, 22.74], [-5.36, 10.24, 22.77], [-4.01, 12.62, 23.29], [-5.59, 4.09, 23.45], [-3.97, 9.38, 23.35], [-4.03, 14.25, 23.97], [-6.7, 7.43, 24.42], [-5.41, 14.27, 24.97], [-8.26, 6.79, 24.99], [-0.45, 11.56, 25.1], [-4.05, 9.38, 25.09], [-1.21, 8.8, 25.43], [-0.03, 10.03, 25.77], [-2.85, 8.41, 25.99], [-5.66, 8.5, 6.66], [-8.59, 10.08, 7.29], [-9.63, 8.8, 6.81], [-6.95, 9.38, 7.14], [2.19, 3.83, 6.94], [0.08, 6.88, 7.16], [2.95, 6.31, 7.51], [1.68, 7.31, 7.77], [4.45, 6.42, 8.28], [-6.82, 9.33, 8.96], [2.66, 4.72, 8.26], [-6.88, 12.6, 8.95], [-8.33, 10.05, 9.11], [1.59, 7.73, 9.44], [4.46, 7.7, 9.45], [0.17, 2.43, 9.44], [1.47, 4.97, 9.57], [-5.64, 11.85, 9.88], [-9.63, 9.36, 9.97], [1.62, 6.41, 10.52], [4.44, 7.4, 11.12], [0.22, 6.51, 11.54], [3.02, 6.5, 11.52], [-5.93, 11.62, 11.61], [-9.7, 9.43, 11.69], [-6.89, 8.9, 11.99], [-5.61, 10.05, 12.26], [-5.61, 12.97, 12.65], [-8.42, 9.09, 12.81], [2.81, 6.17, 13.2], [1.53, 5.03, 13.47], [-6.89, 13.3, 13.77], [2.49, 7.74, 13.85], [0.22, 2.66, 13.95], [-8.2, 10.37, 13.97], [1.64, 3.56, 14.39], [-6.78, 10.3, 14.96], [-6.78, 13.24, 15.51], [-8.42, 7.97, 15.54], [-6.89, 8.77, 15.78], [3.02, 6.32, 16.06], [1.64, 3.87, 16.08], [-6.78, 11.62, 16.08], [0.22, 6.32, 16.11], [-9.7, 8.77, 16.39], [-5.61, 7.97, 16.63], [1.64, 5.5, 16.66], [1.64, 2.56, 17.21], [-6.78, 11.3, 17.78], [0.22, 2.63, 18.2], [-8.2, 10.41, 18.22], [-5.93, 7.74, 18.32], [1.53, 5.56, 18.4], [-6.89, 12.77, 18.7], [-5.61, 13.92, 18.97], [-5.61, 9.09, 19.36], [2.81, 5.22, 19.52], [-8.42, 10.05, 19.91], [-9.7, 8.9, 20.18], [-6.89, 9.45, 20.48], [2.49, 3.88, 20.58], [0.24, 6.51, 20.66], [3.04, 6.48, 20.7], [1.65, 7.42, 21.08], [4.47, 6.43, 21.68], [-6.74, 9.4, 22.19], [2.83, 4.12, 22.26], [-6.87, 12.68, 22.57], [-8.17, 10.22, 22.82], [-9.59, 7.75, 22.76], [-6.76, 7.78, 22.75], [0.25, 2.49, 22.76], [1.59, 4.88, 23.24], [-5.61, 11.82, 23.47], [-9.6, 9.37, 23.31], [1.61, 6.48, 23.97], [4.51, 7.44, 24.44], [0.23, 6.53, 24.96], [2.97, 6.81, 25.03], [-6.08, 11.5, 25.1], [-9.62, 9.41, 25.09], [-6.84, 8.83, 25.46], [-5.54, 10.04, 25.87], [-8.46, 8.32, 26.02], [-0.04, 0.75, 6.66], [-2.97, 2.34, 7.29], [1.6, 8.8, 6.81], [-1.34, 1.63, 7.14], [-3.43, 3.83, 6.94], [-5.53, 6.88, 7.16], [-2.66, 6.31, 7.51], [-3.93, 7.31, 7.77], [-1.16, 6.42, 8.28], [-1.21, 1.58, 8.96], [-2.96, 4.72, 8.26], [-1.27, 4.86, 8.95], [-2.72, 2.3, 9.11], [-4.03, 7.73, 9.44], [-1.15, 7.7, 9.45], [0.17, 10.17, 9.44], [-4.15, 4.97, 9.57], [-0.03, 4.11, 9.88], [1.6, 9.36, 9.97], [-4.0, 6.41, 10.52], [-1.17, 7.4, 11.12], [-5.39, 6.51, 11.54], [-2.6, 6.5, 11.52], [-0.32, 3.87, 11.61], [1.53, 9.43, 11.69], [-1.28, 1.16, 11.99], [-0.0, 2.3, 12.26], [-0.0, 5.22, 12.65], [2.81, 9.09, 12.81], [-2.81, 6.17, 13.2], [-4.08, 5.03, 13.47], [-1.28, 5.56, 13.77], [-3.12, 7.74, 13.85], [0.22, 10.41, 13.95], [-2.59, 2.63, 13.97], [-3.97, 3.56, 14.39], [-1.17, 2.56, 14.96], [-1.17, 5.5, 15.51], [2.81, 7.97, 15.54], [-1.28, 1.03, 15.78], [-2.59, 6.32, 16.06], [-3.97, 3.87, 16.08], [-1.16, 3.87, 16.08], [-5.4, 6.32, 16.11], [1.53, 8.77, 16.39], [-0.0, 0.22, 16.63], [-3.97, 5.5, 16.66], [1.64, 10.3, 17.21], [-1.17, 3.56, 17.78], [0.22, 10.37, 18.2], [-2.59, 2.66, 18.22], [5.3, 7.74, 18.32], [-4.08, 5.56, 18.4], [-1.28, 5.03, 18.7], [-0.0, 6.17, 18.97], [-0.0, 1.35, 19.36], [-2.81, 5.22, 19.52], [-2.81, 2.3, 19.91], [1.53, 8.9, 20.18], [-1.28, 1.7, 20.48], [-3.13, 3.87, 20.58], [-5.38, 6.5, 20.67], [-2.58, 6.49, 20.68], [-3.96, 7.43, 21.08], [-1.15, 6.43, 21.66], [-1.14, 1.65, 22.19], [-2.79, 4.13, 22.25], [-1.26, 4.93, 22.54], [-2.56, 2.48, 22.82], [1.65, 7.74, 22.77], [4.47, 7.78, 22.77], [0.24, 10.24, 22.76], [-4.02, 4.89, 23.24], [0.01, 4.1, 23.42], [1.61, 9.37, 23.31], [-3.98, 6.5, 23.96], [-1.1, 7.41, 24.41], [-5.37, 6.57, 24.92], [-2.63, 6.8, 25.02], [-0.45, 3.79, 25.06], [1.59, 9.45, 25.09], [-1.23, 1.11, 25.49], [0.07, 2.34, 25.82], [2.68, 8.34, 26.02], [1.29, 2.39, 36.54], [-0.11, 3.35, 34.15], [1.3, 2.38, 31.72], [-0.31, 3.69, 28.64], [-9.54, 9.91, 27.71], [1.29, 5.29, 36.54], [-0.11, 6.25, 34.15], [1.3, 5.28, 31.72], [-0.01, 6.46, 29.44], [0.87, 4.98, 26.06], [4.1, 6.26, 36.54], [2.7, 7.22, 34.15], [4.1, 6.25, 31.72], [2.77, 7.06, 28.52], [-7.12, 13.02, 25.83], [-1.52, 1.42, 36.54], [-2.92, 2.38, 34.15], [-1.51, 1.41, 31.72], [2.52, 9.66, 29.74], [-1.33, 1.47, 27.63], [-1.52, 4.32, 36.54], [-2.92, 5.28, 34.15], [-1.51, 4.31, 31.72], [-2.78, 4.81, 29.23], [-1.51, 5.29, 25.85], [-1.52, 7.23, 36.54], [-2.92, 8.19, 34.15], [-1.51, 7.22, 31.72], [-2.82, 7.43, 28.57], [0.06, 7.57, 26.69], [1.29, 8.19, 36.54], [-0.11, 9.15, 34.15], [1.3, 8.19, 31.72], [-0.64, 9.61, 28.81], [1.74, 10.4, 27.47], [-4.32, 3.35, 36.54], [-5.72, 4.31, 34.15], [-4.32, 3.35, 31.72], [-5.54, 4.69, 29.3], [-2.22, 2.85, 24.78], [-4.32, 6.26, 36.54], [-5.72, 7.22, 34.15], [-4.32, 6.25, 31.72], [-5.64, 7.46, 29.5], [-4.81, 5.09, 25.99], [-4.32, 9.16, 36.54], [-5.72, 10.12, 34.15], [-4.32, 9.15, 31.72], [-6.31, 10.7, 28.41], [-3.91, 9.83, 27.94], [-1.52, 10.13, 36.54], [-2.92, 11.09, 34.15], [-1.51, 10.12, 31.72], [-2.89, 11.89, 29.44], [-1.32, 11.81, 26.91], [-7.13, 5.29, 36.54], [-8.53, 6.25, 34.15], [-7.12, 5.28, 31.72], [-8.52, 6.63, 28.19], [-2.04, 12.64, 24.63], [-7.13, 8.19, 36.54], [-8.53, 9.15, 34.15], [-7.12, 8.19, 31.72], [-8.24, 8.96, 29.61], [-5.5, 7.57, 26.66], [-7.13, 11.1, 36.54], [2.7, 4.31, 34.15], [-7.12, 11.09, 31.72], [2.54, 4.36, 29.36], [-7.81, 10.54, 24.8], [-4.32, 12.07, 36.54], [-5.72, 13.03, 34.15], [-4.32, 12.06, 31.72], [-5.69, 13.41, 29.25], [-4.77, 12.6, 26.09], [-9.94, 7.23, 36.54], [-0.11, 0.44, 34.15], [-9.93, 7.22, 31.72], [0.05, 0.69, 29.66], [-5.36, 15.22, 26.68]], "relaxed_positions_A": [[-0.04, 8.5, 6.66], [-2.97, 10.08, 7.29], [-4.02, 8.8, 6.81], [-1.34, 9.38, 7.14], [-3.43, 11.58, 6.94], [-5.53, 14.63, 7.16], [-8.28, 6.31, 7.51], [-9.55, 7.31, 7.77], [-6.77, 6.42, 8.28], [-1.21, 9.33, 8.96], [-2.96, 12.46, 8.26], [-6.88, 4.86, 8.95], [-2.72, 10.05, 9.11], [-9.64, 7.73, 9.44], [-6.77, 7.7, 9.45], [-5.45, 10.17, 9.44], [-4.15, 12.72, 9.57], [-5.64, 4.11, 9.88], [-4.01, 9.36, 9.97], [-4.0, 14.16, 10.52], [-6.79, 7.4, 11.12], [-5.39, 14.25, 11.54], [-8.21, 6.5, 11.52], [-0.32, 11.62, 11.61], [-4.08, 9.43, 11.69], [-1.28, 8.9, 11.99], [-0.0, 10.05, 12.26], [-5.61, 5.22, 12.65], [-2.81, 9.09, 12.81], [-8.42, 6.17, 13.2], [-4.08, 12.77, 13.47], [-6.89, 5.56, 13.77], [-8.74, 7.74, 13.85], [-5.4, 10.41, 13.95], [-2.59, 10.37, 13.97], [-3.97, 11.3, 14.39], [-1.17, 10.3, 14.96], [-6.78, 5.5, 15.51], [-2.81, 7.97, 15.54], [-1.28, 8.77, 15.78], [-8.2, 6.32, 16.06], [-3.97, 11.62, 16.08], [-1.16, 11.62, 16.08], [-5.4, 14.07, 16.11], [-4.08, 8.77, 16.39], [-0.0, 7.97, 16.63], [-3.97, 13.24, 16.66], [-3.97, 10.3, 17.21], [-1.17, 11.3, 17.78], [-5.4, 10.37, 18.2], [-2.59, 10.41, 18.22], [-0.32, 7.74, 18.32], [-4.08, 13.3, 18.4], [-6.89, 5.03, 18.7], [-5.61, 6.17, 18.97], [-0.0, 9.09, 19.36], [-2.81, 12.97, 19.52], [-2.81, 10.05, 19.91], [-4.08, 8.9, 20.18], [-1.28, 9.44, 20.47], [-3.11, 11.63, 20.58], [-5.39, 14.26, 20.66], [-8.19, 6.49, 20.69], [-9.58, 7.42, 21.08], [-6.77, 6.44, 21.69], [-1.15, 9.4, 22.21], [-2.81, 11.85, 22.26], [-6.9, 4.94, 22.62], [-2.57, 10.21, 22.78], [-3.96, 7.75, 22.77], [-1.13, 7.76, 22.74], [-5.36, 10.25, 22.76], [-4.02, 12.64, 23.27], [-5.59, 4.08, 23.48], [-3.98, 9.38, 23.35], [-4.03, 14.26, 23.98], [-6.7, 7.46, 24.44], [-5.4, 14.29, 24.98], [-8.26, 6.82, 24.98], [-0.42, 11.55, 25.12], [-4.06, 9.36, 25.08], [-1.2, 8.81, 25.42], [-0.0, 10.01, 25.81], [-2.85, 8.43, 26.01], [-5.66, 8.5, 6.66], [-8.59, 10.08, 7.29], [-9.63, 8.8, 6.81], [-6.95, 9.38, 7.14], [2.19, 3.83, 6.94], [0.08, 6.88, 7.16], [2.95, 6.31, 7.51], [1.68, 7.31, 7.77], [4.45, 6.42, 8.28], [-6.82, 9.33, 8.96], [2.66, 4.72, 8.26], [-6.88, 12.6, 8.95], [-8.33, 10.05, 9.11], [1.59, 7.73, 9.44], [4.46, 7.7, 9.45], [0.17, 2.43, 9.44], [1.47, 4.97, 9.57], [-5.64, 11.85, 9.88], [-9.63, 9.36, 9.97], [1.62, 6.41, 10.52], [4.44, 7.4, 11.12], [0.22, 6.51, 11.54], [3.02, 6.5, 11.52], [-5.93, 11.62, 11.61], [-9.7, 9.43, 11.69], [-6.89, 8.9, 11.99], [-5.61, 10.05, 12.26], [-5.61, 12.97, 12.65], [-8.42, 9.09, 12.81], [2.81, 6.17, 13.2], [1.53, 5.03, 13.47], [-6.89, 13.3, 13.77], [2.49, 7.74, 13.85], [0.22, 2.66, 13.95], [-8.2, 10.37, 13.97], [1.64, 3.56, 14.39], [-6.78, 10.3, 14.96], [-6.78, 13.24, 15.51], [-8.42, 7.97, 15.54], [-6.89, 8.77, 15.78], [3.02, 6.32, 16.06], [1.64, 3.87, 16.08], [-6.78, 11.62, 16.08], [0.22, 6.32, 16.11], [-9.7, 8.77, 16.39], [-5.61, 7.97, 16.63], [1.64, 5.5, 16.66], [1.64, 2.56, 17.21], [-6.78, 11.3, 17.78], [0.22, 2.63, 18.2], [-8.2, 10.41, 18.22], [-5.93, 7.74, 18.32], [1.53, 5.56, 18.4], [-6.89, 12.77, 18.7], [-5.61, 13.92, 18.97], [-5.61, 9.09, 19.36], [2.81, 5.22, 19.52], [-8.42, 10.05, 19.91], [-9.7, 8.9, 20.18], [-6.89, 9.44, 20.47], [2.5, 3.88, 20.58], [0.23, 6.51, 20.65], [3.04, 6.49, 20.69], [1.65, 7.42, 21.08], [4.46, 6.44, 21.69], [-6.74, 9.41, 22.19], [2.83, 4.13, 22.26], [-6.87, 12.68, 22.57], [-8.16, 10.23, 22.82], [-9.6, 7.75, 22.76], [-6.76, 7.79, 22.75], [0.25, 2.5, 22.75], [1.58, 4.89, 23.23], [-5.61, 11.83, 23.48], [-9.61, 9.37, 23.31], [1.61, 6.48, 23.99], [4.51, 7.46, 24.47], [0.23, 6.52, 24.97], [2.97, 6.81, 25.02], [-6.05, 11.51, 25.11], [-9.63, 9.4, 25.06], [-6.85, 8.85, 25.47], [-5.53, 10.04, 25.91], [-8.48, 8.34, 26.03], [-0.04, 0.75, 6.66], [-2.97, 2.34, 7.29], [1.6, 8.8, 6.81], [-1.34, 1.63, 7.14], [-3.43, 3.83, 6.94], [-5.53, 6.88, 7.16], [-2.66, 6.31, 7.51], [-3.93, 7.31, 7.77], [-1.16, 6.42, 8.28], [-1.21, 1.58, 8.96], [-2.96, 4.72, 8.26], [-1.27, 4.86, 8.95], [-2.72, 2.3, 9.11], [-4.03, 7.73, 9.44], [-1.15, 7.7, 9.45], [0.17, 10.17, 9.44], [-4.15, 4.97, 9.57], [-0.03, 4.11, 9.88], [1.6, 9.36, 9.97], [-4.0, 6.41, 10.52], [-1.17, 7.4, 11.12], [-5.39, 6.51, 11.54], [-2.6, 6.5, 11.52], [-0.32, 3.87, 11.61], [1.53, 9.43, 11.69], [-1.28, 1.16, 11.99], [-0.0, 2.3, 12.26], [-0.0, 5.22, 12.65], [2.81, 9.09, 12.81], [-2.81, 6.17, 13.2], [-4.08, 5.03, 13.47], [-1.28, 5.56, 13.77], [-3.12, 7.74, 13.85], [0.22, 10.41, 13.95], [-2.59, 2.63, 13.97], [-3.97, 3.56, 14.39], [-1.17, 2.56, 14.96], [-1.17, 5.5, 15.51], [2.81, 7.97, 15.54], [-1.28, 1.03, 15.78], [-2.59, 6.32, 16.06], [-3.97, 3.87, 16.08], [-1.16, 3.87, 16.08], [-5.4, 6.32, 16.11], [1.53, 8.77, 16.39], [-0.0, 0.22, 16.63], [-3.97, 5.5, 16.66], [1.64, 10.3, 17.21], [-1.17, 3.56, 17.78], [0.22, 10.37, 18.2], [-2.59, 2.66, 18.22], [5.3, 7.74, 18.32], [-4.08, 5.56, 18.4], [-1.28, 5.03, 18.7], [-0.0, 6.17, 18.97], [-0.0, 1.35, 19.36], [-2.81, 5.22, 19.52], [-2.81, 2.3, 19.91], [1.53, 8.9, 20.18], [-1.28, 1.69, 20.48], [-3.11, 3.87, 20.58], [-5.39, 6.51, 20.66], [-2.58, 6.49, 20.68], [-3.97, 7.43, 21.09], [-1.15, 6.43, 21.66], [-1.14, 1.66, 22.2], [-2.8, 4.13, 22.26], [-1.26, 4.93, 22.54], [-2.56, 2.48, 22.83], [1.65, 7.74, 22.77], [4.47, 7.78, 22.77], [0.24, 10.24, 22.76], [-4.03, 4.89, 23.24], [0.0, 4.1, 23.44], [1.61, 9.36, 23.32], [-3.99, 6.5, 23.99], [-1.1, 7.41, 24.43], [-5.38, 6.56, 24.94], [-2.63, 6.8, 25.03], [-0.44, 3.78, 25.06], [1.58, 9.4, 25.07], [-1.24, 1.12, 25.51], [0.1, 2.34, 25.85], [2.67, 8.32, 26.03], [1.33, 2.43, 36.75], [-0.08, 3.39, 34.37], [1.33, 2.43, 31.93], [-0.24, 3.67, 28.89], [-9.57, 9.89, 27.81], [1.33, 5.34, 36.75], [-0.08, 6.3, 34.37], [1.33, 5.33, 31.93], [-0.03, 6.5, 29.59], [0.8, 4.98, 26.17], [4.13, 6.3, 36.75], [2.73, 7.26, 34.37], [4.14, 6.3, 31.93], [2.64, 7.22, 28.55], [-7.14, 13.02, 25.89], [-1.48, 1.46, 36.75], [-2.88, 2.42, 34.37], [-1.48, 1.46, 31.93], [2.64, 9.78, 29.96], [-1.35, 1.57, 27.67], [-1.48, 4.37, 36.75], [-2.88, 5.33, 34.37], [-1.48, 4.36, 31.93], [-2.79, 4.82, 29.31], [-1.57, 5.26, 25.9], [-1.48, 7.27, 36.75], [-2.88, 8.23, 34.37], [-1.48, 7.27, 31.93], [-2.85, 7.44, 28.54], [0.04, 7.57, 26.74], [1.33, 8.24, 36.75], [-0.08, 9.2, 34.37], [1.33, 8.23, 31.93], [-0.69, 9.56, 28.98], [1.61, 10.31, 27.67], [-4.29, 3.4, 36.75], [-5.69, 4.36, 34.37], [-4.28, 3.39, 31.93], [-5.57, 4.74, 29.43], [-2.22, 2.82, 24.84], [-4.29, 6.3, 36.75], [-5.69, 7.26, 34.37], [-4.28, 6.3, 31.93], [-5.64, 7.51, 29.61], [-4.9, 5.1, 26.12], [-4.29, 9.21, 36.75], [-5.69, 10.17, 34.37], [-4.28, 9.2, 31.93], [-6.29, 10.55, 28.46], [-3.85, 9.9, 27.98], [-1.48, 10.18, 36.75], [-2.88, 11.14, 34.37], [-1.48, 10.17, 31.93], [-2.89, 11.99, 29.56], [-1.34, 11.71, 27.03], [-7.1, 5.34, 36.75], [-8.5, 6.3, 34.37], [-7.09, 5.33, 31.93], [-8.49, 6.72, 28.25], [-1.99, 12.68, 24.77], [-7.1, 8.24, 36.75], [-8.5, 9.2, 34.37], [-7.09, 8.23, 31.93], [-8.3, 9.02, 29.82], [-5.51, 7.57, 26.72], [-7.1, 11.14, 36.75], [2.73, 4.36, 34.37], [-7.09, 11.14, 31.93], [2.62, 4.45, 29.45], [-7.81, 10.56, 24.84], [-4.29, 12.11, 36.75], [-5.69, 13.07, 34.37], [-4.28, 12.11, 31.93], [-5.7, 13.31, 29.33], [-4.79, 12.63, 26.18], [-9.9, 7.27, 36.75], [-0.08, 0.49, 34.37], [-9.9, 7.27, 31.93], [-0.04, 0.53, 29.77], [-5.37, 15.24, 26.74]], "largest_force_eV_per_A": 0.035}, "notes_on_the_results": {"warnings": ["The slab of Si₃N₄ carries a field, by which its levels are put 0.33 eV lower at the interface than in its middle. The values are less sure for that.", "Alone, the slab of Si₃N₄ has states deep in its gap, as a face that isn't fully reconstructed does. Its bare levels, the dipole and the work may therefore be far from a real surface's, and so may the line-up where the crystals hardly bond.", "The joined cell has rearranged, moving an atom of Li in Li by 3.0 Å, and another search could end elsewhere.", "The crystals have begun to react or mix, and the values include that. These atoms have lost at least half of their shortest bonds to their own crystal, and are bonded to the other: 2 Li of Li (from Li to N).", "In the joined cell, through much of the slab of Li, some distances between neighbours have changed by about 0.4 Å beyond any strain, so it may no longer have the structure that is named."]}, "run_times": ["structure search with the learned potential PET-MAD and D3 (332 atoms): 1,760 s on 16 vCPUs (AMD EPYC).", "r²SCAN+rVV10 potentials and edges of a bulk crystal in our DFT code (28 atoms): 8 s on 16 vCPUs (AMD EPYC).", "HSE06 band edges of a bulk crystal in our DFT code (28 atoms): 12 s on 16 vCPUs (AMD EPYC).", "r²SCAN+rVV10 relaxation of a slab in our DFT code, 2 runs (252 to 332 atoms): 448 to 865 s each on 16 vCPUs (Intel Xeon).", "r²SCAN+rVV10 single point of a slab in our DFT code (332 atoms): 291 s on 60 vCPUs (AMD EPYC).", "r²SCAN+rVV10 single point of a slab in our DFT code (252 atoms): 486 s on 16 vCPUs (Intel Xeon).", "r²SCAN+rVV10 relaxation of a slab in our DFT code (80 atoms): 48 s on 16 vCPUs (Intel Xeon).", "r²SCAN+rVV10 single point of a slab in our DFT code (80 atoms): 106 s on 16 vCPUs (Intel Xeon)."]}